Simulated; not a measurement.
{"series": "Selective deposition: each precursor on a layer of MeSO₃H [methanesulfonic acid] on bare TiN(100)", "what_changes": "the precursor", "about": "These values are gathered from the members' own records, and the series may have further members that aren't given here. A pair of members is compared in the methods that have both. The methods disagree on it if two put it in opposite orders, each by more than any stated margin, and it's otherwise too close to tell if one is within that margin. Signs are counted likewise. A percentage is null where the mean size is within the margin. Agreement between methods doesn't show that they're right.", "quantities": [{"quantity": "the whole precursor's adsorption energy on the full layer, in eV", "methods_and_checks": ["Plane-wave PAW DFT on slabs in the DFT code. Learned potentials proposed the structures, r²SCAN+rVV10 converged them, and any other method is a single point on those. Energies have no zero-point terms. Each member has the fastest of its searched reactions, by transition-state theory at 250 °C and 10 Pa, so the sort can change along the series. A product can fall back until its by-product leaves, or until a further step uses it up, which is assumed to take a second. An H atom that splits off an arriving molecule on a metal is assumed not to return. The layer is one packing in a small periodic cell, on an ideal slab, and a missing molecule repeats in every cell. A real layer has a range of gaps, and boundaries and dirt, and can spread aside to make room. A co-reactant can also change it, as by hydrolysing a silane's remaining ligands. So these numbers don't say whether a real film grows. No barrier in a layer has been checked against a measurement. Forty cases on layers were searched again, from another seed and with twice the effort. In r²SCAN+rVV10, 76 bound states moved by 0.06 eV on average (5% of the binding), and three were lower by 0.2 to 0.9 eV. 126 reactions' tops moved by 0.15 eV (13% of their mean distance from the gas's level): 12 were lower by 0.2 to 1.3 eV, and 14 higher by 0.2 to 1.0. So the fastest rate at 250 °C moved over a hundredfold on 17 of 75 faces. Both searches share their potentials and their rules for sites, and can miss the same path. These are calculated steps on ideal slabs, and no forecast of whether or where a film grows, even where the methods agree. A rule that we built on such steps called 22 of 50 published cases of selective deposition rightly (44%), where always saying “no selectivity” gets 25."], "members": [{"member": "Mo(CO)₆ [hexacarbonylmolybdenum]", "r²SCAN+rVV10": -0.36, "rev-vdW-DF2": -0.29, "optB88-vdW": -0.47}, {"member": "MoCl₅ [molybdenum pentachloride]", "note": "It's held by a transfer of charge, with no bond, and so this depends on its coverage.", "r²SCAN+rVV10": -1.07, "rev-vdW-DF2": -0.81, "optB88-vdW": -1.03}, {"member": "RuO₄ [ruthenium tetroxide]", "note": "It's held by a transfer of charge, with no bond, and so this depends on its coverage.", "r²SCAN+rVV10": -0.74, "rev-vdW-DF2": -0.6, "optB88-vdW": -0.75}]}, {"quantity": "the energy of the fastest reaction's top on the full layer, from the reactants, in eV", "methods_and_checks": ["Plane-wave PAW DFT on slabs in the DFT code. Learned potentials proposed the structures, r²SCAN+rVV10 converged them, and any other method is a single point on those. Energies have no zero-point terms. Each member has the fastest of its searched reactions, by transition-state theory at 250 °C and 10 Pa, so the sort can change along the series. A product can fall back until its by-product leaves, or until a further step uses it up, which is assumed to take a second. An H atom that splits off an arriving molecule on a metal is assumed not to return. The layer is one packing in a small periodic cell, on an ideal slab, and a missing molecule repeats in every cell. A real layer has a range of gaps, and boundaries and dirt, and can spread aside to make room. A co-reactant can also change it, as by hydrolysing a silane's remaining ligands. So these numbers don't say whether a real film grows. No barrier in a layer has been checked against a measurement. Forty cases on layers were searched again, from another seed and with twice the effort. In r²SCAN+rVV10, 76 bound states moved by 0.06 eV on average (5% of the binding), and three were lower by 0.2 to 0.9 eV. 126 reactions' tops moved by 0.15 eV (13% of their mean distance from the gas's level): 12 were lower by 0.2 to 1.3 eV, and 14 higher by 0.2 to 1.0. So the fastest rate at 250 °C moved over a hundredfold on 17 of 75 faces. Both searches share their potentials and their rules for sites, and can miss the same path. These are calculated steps on ideal slabs, and no forecast of whether or where a film grows, even where the methods agree. A rule that we built on such steps called 22 of 50 published cases of selective deposition rightly (44%), where always saying “no selectivity” gets 25."], "members": [{"member": "Mo(CO)₆ [hexacarbonylmolybdenum]", "note": "[CH₃O₃S]* + Mo(CO)₆ → [CH₃O₃S]Mo(CO)₅* + CO, where the inhibitor's group is in square brackets.", "r²SCAN+rVV10": 1.12, "rev-vdW-DF2": 1.24, "optB88-vdW": 0.97}, {"member": "MoCl₅ [molybdenum pentachloride]", "note": "[CH₃O₃S]* + MoCl₅ → Cl* + [CH₃O₃S]MoCl₄*, where the inhibitor's group is in square brackets. Its top is a constrained structure, and no saddle.", "r²SCAN+rVV10": 3.34, "rev-vdW-DF2": 3.86, "optB88-vdW": 3.61}, {"member": "RuO₄ [ruthenium tetroxide]", "note": "[CH₂O₃S]H* + RuO₄ → [CH₂O₃S]ORuO₂(OH)*, where the inhibitor's group is in square brackets.", "r²SCAN+rVV10": 0.9, "rev-vdW-DF2": 0.99, "optB88-vdW": 0.89}]}, {"quantity": "the whole precursor's adsorption energy on the layer with one molecule missing, in eV", "methods_and_checks": ["Plane-wave PAW DFT on slabs in the DFT code. Learned potentials proposed the structures, r²SCAN+rVV10 converged them, and any other method is a single point on those. Energies have no zero-point terms. Each member has the fastest of its searched reactions, by transition-state theory at 250 °C and 10 Pa, so the sort can change along the series. A product can fall back until its by-product leaves, or until a further step uses it up, which is assumed to take a second. An H atom that splits off an arriving molecule on a metal is assumed not to return. The layer is one packing in a small periodic cell, on an ideal slab, and a missing molecule repeats in every cell. A real layer has a range of gaps, and boundaries and dirt, and can spread aside to make room. A co-reactant can also change it, as by hydrolysing a silane's remaining ligands. So these numbers don't say whether a real film grows. No barrier in a layer has been checked against a measurement. Forty cases on layers were searched again, from another seed and with twice the effort. In r²SCAN+rVV10, 76 bound states moved by 0.06 eV on average (5% of the binding), and three were lower by 0.2 to 0.9 eV. 126 reactions' tops moved by 0.15 eV (13% of their mean distance from the gas's level): 12 were lower by 0.2 to 1.3 eV, and 14 higher by 0.2 to 1.0. So the fastest rate at 250 °C moved over a hundredfold on 17 of 75 faces. Both searches share their potentials and their rules for sites, and can miss the same path. These are calculated steps on ideal slabs, and no forecast of whether or where a film grows, even where the methods agree. A rule that we built on such steps called 22 of 50 published cases of selective deposition rightly (44%), where always saying “no selectivity” gets 25."], "members": [{"member": "Mo(CO)₆ [hexacarbonylmolybdenum]", "r²SCAN+rVV10": -0.85, "rev-vdW-DF2": -0.67, "optB88-vdW": -0.99}, {"member": "MoCl₅ [molybdenum pentachloride]", "note": "It's held by a transfer of charge, with no bond, and so this depends on its coverage.", "r²SCAN+rVV10": -1.61, "rev-vdW-DF2": -1.1, "optB88-vdW": -1.43}, {"member": "RuO₄ [ruthenium tetroxide]", "r²SCAN+rVV10": -4.67, "rev-vdW-DF2": -3.66, "optB88-vdW": -4.09}]}, {"quantity": "the energy of the fastest reaction's top on the layer with one molecule missing, from the reactants, in eV", "methods_and_checks": ["Plane-wave PAW DFT on slabs in the DFT code. Learned potentials proposed the structures, r²SCAN+rVV10 converged them, and any other method is a single point on those. Energies have no zero-point terms. Each member has the fastest of its searched reactions, by transition-state theory at 250 °C and 10 Pa, so the sort can change along the series. A product can fall back until its by-product leaves, or until a further step uses it up, which is assumed to take a second. An H atom that splits off an arriving molecule on a metal is assumed not to return. The layer is one packing in a small periodic cell, on an ideal slab, and a missing molecule repeats in every cell. A real layer has a range of gaps, and boundaries and dirt, and can spread aside to make room. A co-reactant can also change it, as by hydrolysing a silane's remaining ligands. So these numbers don't say whether a real film grows. No barrier in a layer has been checked against a measurement. Forty cases on layers were searched again, from another seed and with twice the effort. In r²SCAN+rVV10, 76 bound states moved by 0.06 eV on average (5% of the binding), and three were lower by 0.2 to 0.9 eV. 126 reactions' tops moved by 0.15 eV (13% of their mean distance from the gas's level): 12 were lower by 0.2 to 1.3 eV, and 14 higher by 0.2 to 1.0. So the fastest rate at 250 °C moved over a hundredfold on 17 of 75 faces. Both searches share their potentials and their rules for sites, and can miss the same path. These are calculated steps on ideal slabs, and no forecast of whether or where a film grows, even where the methods agree. A rule that we built on such steps called 22 of 50 published cases of selective deposition rightly (44%), where always saying “no selectivity” gets 25."], "members": [{"member": "Mo(CO)₆ [hexacarbonylmolybdenum]", "note": "[CH₃O₃S]* + Mo(CO)₆ → [CH₃O₃S]Mo(CO)₅* + CO, where the inhibitor's group is in square brackets.", "r²SCAN+rVV10": 0.6, "rev-vdW-DF2": 0.77, "optB88-vdW": 0.43}, {"member": "MoCl₅ [molybdenum pentachloride]", "note": "MoCl₅ → MoCl₄* + Cl*. Its top is a constrained structure, and no saddle.", "r²SCAN+rVV10": -1.21, "rev-vdW-DF2": -0.63, "optB88-vdW": -0.97}, {"member": "RuO₄ [ruthenium tetroxide]", "note": "RuO₄ → RuO₃* + O*. It rises to its products."}]}]}